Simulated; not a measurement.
{"formula": "Ca(PF6)F", "space_group": "P-1", "property": "elastic stiffness", "method": {"name": "r²SCAN, from the stresses under strains of about 1% with the atoms relaxed, at 0 K", "program": "dft", "known_error": "In our tests of r²SCAN on semiconductors and insulators without moments, the bulk modulus was typically 6% from the measured one (167 crystals), and the shear modulus 4%, mostly too high (57)."}, "notes": ["The constants are the independent ones, in Voigt's notation, with x along a and y in the plane of a and b.", "The first three moduli are a polycrystal's, as Hill's means of Reuss's and Voigt's bounds, and they give the sound speeds and the Debye temperature. The hydrostatic bulk modulus is a single crystal's, in the limit of zero pressure. The minimum conductivity is Cahill's estimate of what vibrations alone would carry in the same solid fully disordered, at high temperature, and isn't the crystal's.", "An elastically stable crystal can still have unstable vibrations.", "The remaining notes are on the crystal's structure and ground state.", "The gap of a halide in r²SCAN is typically 25 to 35% too narrow, by our tests."], "caution": "Some of these results are doubtful; see the notes after them.", "structure": {"cell": {"a": 4.449, "b": 7.227, "c": 6.987, "alpha": 75.19, "beta": 85.89, "gamma": 77.79}, "sites": [["Ca", "2i", 0.2188, 0.161, 0.3294], ["P", "2i", 0.3238, 0.3138, 0.8095], ["F", "2i", 0.0755, 0.1964, 0.9332], ["F", "2i", 0.0863, 0.5197, 0.8053], ["F", "2i", 0.1819, 0.3076, 0.6035], ["F", "2i", 0.267, 0.9003, 0.5957], ["F", "2i", 0.4296, 0.5692, 0.3066], ["F", "2i", 0.4404, 0.8918, 0.1903], ["F", "2i", 0.458, 0.3138, 0.0201]], "relaxed_in": "r²SCAN", "starting_structure": "a guess, made by putting other elements into another crystal's structure, and relaxing or resizing it with learned potentials"}, "values": {"bulk_modulus_GPa": 44.7, "shear_modulus_GPa": 17.4, "young_modulus_GPa": 46.1, "poisson_ratio": 0.33, "elastically_stable": true, "elastic_constants_GPa": {"C11": 100, "C12": 21.6, "C13": 17.9, "C22": 83.2, "C23": 47.3, "C33": 76.0, "C44": 31.0, "C55": 13.1, "C66": 17.8, "C14": -1.5, "C15": 1.1, "C16": -7.2, "C24": 2.6, "C25": 2.0, "C26": -20.8, "C34": -8.8, "C35": -9.1, "C36": -0.6, "C45": -2.6, "C46": 4.1, "C56": -2.2}, "density_g_per_cm3": 3.19, "hydrostatic_bulk_modulus_GPa": 41.3, "bulk_modulus_bounds_GPa": [41.3, 48.1], "shear_modulus_bounds_GPa": [10.8, 23.9], "universal_anisotropy_index": 6.2, "bulk_over_shear_modulus": 2.58, "young_moduli_along_x_y_z_GPa": [92.3, 21.1, 23.9], "linear_compressibilities_along_x_y_z_per_TPa": [7.9, 12.4, 3.87], "longitudinal_sound_speed_km_per_s": 4.61, "transverse_sound_speed_km_per_s": 2.33, "mean_sound_speed_km_per_s": 2.61, "debye_temperature_K": 342, "minimum_lattice_thermal_conductivity_W_per_m_K": 1.0}, "ground_state": {"method": "r²SCAN", "program": "dft", "energy_above_hull_meV_per_atom": 0, "magnetic_order": "none"}, "notes_on_the_results": {"notes": ["The crystal is so anisotropic that its polycrystal's shear modulus, and what follows from that, is only a rough guide."]}, "run_times": {"this_property": ["r²SCAN relaxation in a fixed cell for the elastic constants, 13 runs (18 atoms, 96 k-points): from 12 s (2 steps) to 25 s (5 steps) on 16 vCPUs (AMD EPYC), summing to 4.1 min."]}}